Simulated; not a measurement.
{"formula": "FrClF4", "space_group": "C2/c", "property": "relaxed structure and formation energy", "method": {"name": "r²SCAN", "program": "dft", "known_error": "On oxides and halides in our tests, it missed measured formation enthalpies by 0.07 eV per atom and volumes by 1% on average."}, "notes": ["A learned potential took the relaxation's first steps, and DFT finished it. No distortion of lower symmetry was looked for, except any that an order of spins or orbitals brings, so the crystal may be unstable against one.", "The values with spin–orbit coupling rest on a further run, with no atom moved. All the others leave it out.", "The hull is built from a list of measured and predicted phases of these elements, in the same method. Most of those were relaxed by a learned potential and then loosely by DFT, which in a few left the potential's cell as it was.", "A label such as F1 counts that element's sites, in the structure's order.", "The formation energy is relative to bcc Fr (a calculated form, as the solid has never been made), Cl₂ molecules and F₂ molecules.", "Nearly all the compounds of Fr from which the hull is built are copies of like elements' compounds, so a missing competing phase is likelier than usual.", "Francium has no stable isotope, so this crystal is radioactive.", "The gap of a halide in r²SCAN is typically 25 to 35% too narrow, by our tests."], "values": {"formation_energy_eV_per_atom": -1.531, "energy_above_hull_meV_per_atom": 0, "band_gap_eV": 4.21, "gap_is_direct": false, "least_direct_gap_eV": 4.23, "density_g_per_cm3": 4.3, "volume_Å3_per_atom": 21.54, "magnetic_order": "none", "formation_energy_with_spin_orbit_eV_per_atom": -1.53, "band_gap_with_spin_orbit_eV": 4.21, "least_direct_gap_with_spin_orbit_eV": 4.22, "dimensions_of_bonding": 3, "is_polar": false, "nearest_neighbours_Å": {"Cl–F": 1.81, "Fr–F": 3.19}, "neighbours": {"Fr": "12 F at 3.19 to 3.45 Å", "Cl": "4 F (2 at 1.81 and 2 at 1.82 Å)", "F1": "1 Cl at 1.81 Å and 3 Fr (1 at 3.19, 1 at 3.21 and 1 at 3.30 Å)", "F2": "1 Cl at 1.82 Å and 3 Fr (1 at 3.29, 1 at 3.37 and 1 at 3.45 Å)"}, "lowest_mixture_of_other_formulas": [{"formula": "FrClF3", "space_group": "I4/mmm", "share_of_atoms": 0.556, "formation_energy_eV_per_atom": -1.626, "structure_is_by_analogy": true}, {"formula": "FrClF6", "space_group": "R-3", "share_of_atoms": 0.444, "formation_energy_eV_per_atom": -1.27, "structure_is_by_analogy": true}], "energy_above_that_mixture_meV_per_atom": -63}, "structure": {"cell": {"a": 11.024, "b": 5.689, "c": 8.752, "beta": 109.63}, "sites": [["Fr", "4e", 0, 0.2039, 0.25], ["Cl", "4c", 0.25, 0.25, 0], ["F", "8f", 0.0781, 0.3072, 0.9347], ["F", "8f", 0.2253, 0.0105, 0.606]], "relaxed_in": "r²SCAN", "before_relaxation": {"source": "a guess, made by putting other elements into another crystal's structure, with its cell estimated from like compounds, by learned potentials and a fit to DFT's volumes", "space_group": "C2/c", "cell": {"a": 11.202, "b": 5.505, "c": 8.508, "beta": 108.07}, "sites": [["Fr", "4e", 0, 0.2114, 0.25], ["Cl", "4c", 0.25, 0.25, 0], ["F", "8f", 0.0771, 0.2958, 0.9318], ["F", "8f", 0.2299, 0.0127, 0.6264]]}}, "notes_on_the_results": {"notes": ["Another structure of this formula, one built by analogy with a form of CsBrF₄, in space group Immm, lies 2 meV per atom above the crystal, which counts as a tie, and its volume is about 7% smaller.", "The relaxed crystal is itself among the listed phases, one built by analogy with a form of CsClF₄.", "No moments survive from a start with parallel spins.", "The band gap is indirect, from the zone-boundary point k = (1, 0, 0) to the zone-boundary point k = (0.5, 0.5, −0.5). The least direct gap lies at the zone-boundary point k = (1, 0, 0). Here k is in the reciprocal axes of the conventional cell."]}, "run_times": {"relaxation_and_ground_state": ["The learned potential PET-MAD, first guess at the structure, which DFT may not use (12 atoms): 16 s on 4 vCPUs (AMD EPYC).", "r²SCAN single point, 2 runs (12 atoms): 14 s (30 k-points) and 48 s (48 k-points, spin-polarised) on 4 vCPUs (Intel Xeon).", "r²SCAN single point (12 atoms, 192 k-points): 11 s on 16 vCPUs (Intel Xeon).", "r²SCAN relaxation, 2 runs (12 atoms, 48 k-points): 12 s (2 steps) and 36 s (8 steps) on 16 vCPUs (Intel Xeon).", "r²SCAN single point with band energies (12 atoms, 48 k-points, bands at 91 k-points): 14 s on 16 vCPUs (Intel Xeon).", "r²SCAN single point with band energies, 2 runs (12 atoms, 48 k-points): 22 s (bands at 17 k-points) and 31 s (bands at 47 k-points) on 4 vCPUs (Intel Xeon).", "r²SCAN+SOC single point with band energies (12 atoms, 30 k-points, bands at 11 k-points): 16 s on 16 vCPUs (AMD EPYC).", "Together these used 32 vCPU-minutes."]}}